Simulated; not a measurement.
{"formula": "K5CaTaP4", "space_group": "Cc", "property": "Bader charges", "method": {"name": "r²SCAN+rVV10, with Bader's analysis of the density", "program": "our DFT code", "known_error": "In our tests on over 100 crystals, our DFT code's and VASP's mean charges of an element differed by 0.01 e in the median, and by about 0.3 e at most, in perchlorates, where our DFT code's match a calculation with all the electrons."}, "notes": ["A Bader charge is not an oxidation state: in a salt it's usually smaller, and in an alloy it also counts how the atoms share the space.", "Our own script averages the atoms' charges, and gives any maximum of the density on a bond between two like atoms of a non-metal or metalloid to those atoms.", "The values leave out spin–orbit coupling.", "The remaining notes are on the crystal's structure and ground state.", "The gap in r²SCAN+rVV10 is typically 20 to 30% too narrow, by our tests."], "structure": {"cell": {"a": 10.007, "b": 17.415, "c": 7.503, "beta": 94.18}, "sites": [["K", "4a", 0, 0.0284, 0], ["K", "4a", 0.0062, 0.3612, 0.3111], ["K", "4a", 0.231, 0.4287, 0.7615], ["K", "4a", 0.2924, 0.068, 0.3425], ["K", "4a", 0.2972, 0.2643, 0.4978], ["Ca", "4a", 0.1997, 0.2353, 0.0059], ["Ta", "4a", 0.0035, 0.1717, 0.6047], ["P", "4a", -0.0017, 0.3004, 0.7164], ["P", "4a", 0.0241, 0.1738, 0.2885], ["P", "4a", 0.1965, 0.109, 0.745], ["P", "4a", 0.2971, 0.3897, 0.1695]], "relaxed_in": "r²SCAN+rVV10", "starting_structure": "a guess, made by putting other elements into another crystal's structure, and relaxing or resizing it with learned potentials"}, "values": {"mean_charges_e": {"K": 0.75, "Ca": 1.46, "Ta": 1.54, "P": -1.69}, "mean_basin_volumes_Å3": {"K": 22.7, "Ca": 16.1, "Ta": 16.5, "P": 42.7}}, "ground_state": {"method": "r²SCAN+rVV10", "program": "our DFT code", "energy_above_hull_meV_per_atom": 0, "magnetic_order": "none"}, "notes_on_the_results": {"notes": ["The basins leave out 3% of the cell, where the density is under 0.001 electrons per bohr³."]}, "run_times": {"this_property": ["Our DFT code, r²SCAN+rVV10 single point with Bader charges (22 atoms, 72 k-points): 28 s on 16 vCPUs (AMD EPYC)."]}}